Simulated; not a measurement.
{"reaction": "Ru(EtCp)2 + CH3OH → Ru(CH3O)(EtCp) + EtCpH", "what": "Protolysis in the gas: the CH3O of CH3OH takes the place of EtCp on Ru, and that leaves with its H.", "abbreviations": {"EtCpH": "1-ethylcyclopentadiene, C7H10", "EtCp": "ethylcyclopentadienyl, C7H9"}, "about": "One reaction of two uncharged molecules in the gas. The first is a precursor for atomic layer or chemical vapour deposition, a fragment of one or the product of its earlier exchanges, and the other a co-reactant, etchant, by-product or radical that it may meet. Such reactions run where doses overlap, and are only analogues of those on a surface. The reaction was listed by rule, so the same pair may react faster in another way, and its molecules may never have been made. Each is taken as a monomer, though some, such as BH3 and many of Al's, dimerise. Formulas show which atoms are joined, and no multiple bonds.", "method": {"program": "PySCF 2.15.1, in Gaussian basis sets with density fitting. Elements beyond Kr have scalar-relativistic core potentials, and lighter ones no relativity.", "search": "The learned potential OrbMol-v2 searched each molecule's shapes, conformers and spins. It sought the path from random guesses with the bonds half made, and by drawing the free molecules together, and followed each saddle down on both sides. Isomers of one complex are taken to interconvert freely.", "structures": "The lowest few forms of each molecule and the lowest path's saddles were relaxed in ωB97X-D3(BJ), in def2-TZVP with def2-SVP on C and H. So were that path's intermediates, and the reactants' complex and the deepest one where the potential binds them by over 34 kJ/mol, in one whole spin. That functional also gave the harmonic vibrations (by finite differences), the dipoles, the Mayer bond orders and the Hirshfeld charges, whose free atoms are spherical, spin-restricted Hartree–Fock ones.", "energies": "Single points on those structures in def2-TZVPD, with no counterpoise correction. ωB97M-V is the main method, and each molecule has the spin that is lowest in it. Open shells are unrestricted, and so is a singlet saddle, pair's complex or molecule with a partly filled d shell, where ωB97X-D3(BJ) finds that lower. Those states were tested for stability only in that functional, from which the others start. The d⁰ molecules of Cr, Ru and Os were tested too, unless a doubt says otherwise, but are taken as open shells only where all four functionals prefer that by 8 kJ/mol or more, since exact exchange favours it. Other singlet molecules are restricted and untested. r²SCAN has no exact exchange, and usually puts barriers too low. Spin–orbit coupling is left out, but for the levels of free O, OH and halogen atoms, which are from separate first-order PBE0 runs in our DFT code.", "thermal_terms": "Ideal gases at 1 bar, of rigid rotors with unscaled harmonic vibrations, each in one conformer. The entropy of modes under about 100 cm⁻¹ is damped by Grimme's formula. All the methods share these terms.", "rates": "Transition-state theory from the free reactants over each saddle, with Eckart's tunnelling. That is in series with their meeting, as hard spheres 5 Å across, and with the products' parting, by detailed balance with such a meeting (or for a single product, with its falling apart at kT/h). They're forward rates, in the limit of high pressure, with any complex in a steady state. An error of 10 kJ/mol changes one eightfold at 300 °C. The shared entropies' error can be tenfold too, and isn't in the spread."}, "known_errors": ["Against measurements on small molecules, ωB97M-V missed three of our five marks. Its reaction enthalpies are off by 7 kJ/mol on average (8%) in 27 cases with no transition metal, which passed, and by 20 (24%) in 14 with one, which missed. Its 16 rates of abstraction are off threefold on average, which passed. Its 12 other rates are off twentyfold, and their changes between like cases by 106%, which missed. The worst are its only two of transition metals: Ti(NMe2)4 with NH3 is ten million times too slow, for no known reason, and Fe(CO)4 with H2, which changes spin, 20,000 times too fast. Its 20 activation energies are off by 7 kJ/mol (42%), which missed. In that order CCSD(T), which lacks that Ti case, is off by 6%, 16%, elevenfold, eightfold and 21%. Four more cases have no calculated rate. Nearly all the rates are of silanes and germanes, and none is of Mo, W, Ru, Rh or Ir, nor of an exchange between centres, a silylation, an addition to an oxo or a transfer of O.", "In 47 random cases with a rate, most of them small, a separate search from other random starts gave one over ten times higher in 1 (2%), by 300,000 times, and over ten times lower in 2.", "DFT refines only the potential's lowest saddle for a stage, unless that fails. "], "molecules": {"Ru(EtCp)2": {"spin": "singlet", "reacting_bonds": ["Ru–C 2.16 Å, order 0.49; summed over that group's 5 donor atoms, 2.42"], "charges_e": ["Ru +0.30"], "dipole_D": 0.2, "symmetry_number": 2}, "CH3OH": {"spin": "singlet", "reacting_bonds": ["H–O 0.96 Å, order 0.98"], "dipole_D": 1.78, "symmetry_number": 1}, "Ru(CH3O)(EtCp)": {"spin": "singlet", "reacting_bonds": ["Ru–O 1.86 Å, order 0.78"], "charges_e": ["Ru +0.34"], "dipole_D": 1.55, "symmetry_number": 1}, "EtCpH": {"spin": "singlet", "reacting_bonds": ["H–C 1.11 Å, order 0.92"], "dipole_D": 0.76, "symmetry_number": 1}}, "reaction_enthalpy_at_298_K_kJ_mol": {"ωB97M-V": 258.0, "PW6B95-D3(BJ)": 256.1, "PBE0-D3(BJ)": 255.1, "r²SCAN-D4": 234.5, "range": "23.5 kJ/mol, 9% of their mean size", "signs": "agree"}, "of_which_zero_point_kJ_mol": -4.3, "reaction_entropy_at_298_K_J_mol_K": 48.2, "ωB97M-V_reaction_free_energy_at_1_bar_kJ_mol": {"100 °C": 240.3, "200 °C": 236.0, "300 °C": 231.7, "400 °C": 227.6}, "paths": [{"whole_spin": "singlet", "tries": 248, "path": "The lowest found. A lower one may exist.", "stages": [{"saddle_between": "the reactants' complex and the products' complex, by descents on the potential, whose saddle is like this one", "imaginary_mode_cm-1": "994i", "enthalpy_over_the_free_reactants_at_298_K_kJ_mol": {"ωB97M-V": 196.5, "PW6B95-D3(BJ)": 194.7, "PBE0-D3(BJ)": 185.4, "r²SCAN-D4": 158.4, "range": "38.1 kJ/mol, 21% of their mean size", "signs": "agree"}, "of_which_zero_point_kJ_mol": -10.1, "entropy_at_298_K_J_mol_K": -161.5, "parting": ["Ru–C 2.30 Å, order 0.35; summed over that group's 5 donor atoms, 1.18", "H–O 1.33 Å, order 0.30"], "forming": ["Ru–O 2.10 Å, order 0.42", "H–C 1.27 Å, order 0.62"], "charge_on_the_first_reactants_atoms_e": 0.16, "structure_Å": "Ru 0.00 0.00 0.00; C -3.64 -0.74 1.77; H -3.15 -1.31 0.97; H -3.36 -1.20 2.74; H -4.73 -0.85 1.65; C -3.23 0.73 1.71; H -3.57 1.17 0.76; H -3.75 1.30 2.51; C -1.76 0.98 1.84; C -0.77 0.05 2.17; H -0.93 -0.98 2.50; C 0.52 0.72 2.13; H 1.48 0.28 2.42; C 0.31 2.04 1.75; H 1.08 2.81 1.66; C -1.13 2.28 1.57; H -1.61 3.21 1.88; C -2.62 -1.02 -2.32; H -3.32 -0.88 -3.16; H -2.74 -0.20 -1.61; H -2.90 -1.97 -1.82; C -1.17 -1.06 -2.82; H -1.04 -1.88 -3.55; H -0.95 -0.12 -3.35; C -0.16 -1.23 -1.72; C 1.15 -0.64 -1.66; H 1.58 0.02 -2.42; C 1.78 -1.06 -0.45; H 2.77 -0.75 -0.11; C 0.89 -1.93 0.25; H 1.08 -2.42 1.20; C -0.31 -2.02 -0.53; H -1.20 -2.59 -0.26; C -0.37 2.45 -1.75; H -1.07 3.20 -2.17; H 0.05 1.88 -2.60; H 0.46 2.98 -1.26; O -1.05 1.60 -0.86; H -1.24 2.22 0.30"}], "lowest_complexes_found": [{"what": "the products' complex", "enthalpy_over_the_free_reactants_at_298_K_kJ_mol": {"ωB97M-V": 131.3, "PW6B95-D3(BJ)": 128.4, "PBE0-D3(BJ)": 125.8, "r²SCAN-D4": 94.6, "range": "36.7 kJ/mol, 31% of their mean size", "signs": "agree"}, "entropy_at_298_K_J_mol_K": -181.0, "parting": ["Ru–C 2.10 Å, order 0.60; summed over that group's 5 donor atoms, 2.42", "H–O 2.24 Å, order 0.00"], "forming": ["Ru–O 2.05 Å, order 0.64", "H–C 1.10 Å, order 0.93"], "charge_on_the_first_reactants_atoms_e": 0.27}]}], "rates": {"°C": [100, 200, 300, 400], "log10_rate_constant_cm3_per_molecule_and_s": {"ωB97M-V": [-43.3, -36.5, -32.6, -29.8], "PW6B95-D3(BJ)": [-43.0, -36.3, -32.4, -29.7], "PBE0-D3(BJ)": [-42.8, -35.6, -31.6, -29.0], "r²SCAN-D4": [-39.9, -33.1, -29.2, -26.9], "range": [3.4, 3.4, 3.4, 2.9]}, "ωB97M-V_log10_chance_per_collision": [-33.9, -27.2, -23.3, -20.6], "ωB97M-V_limited_at_300_°C_by": "a saddle", "ωB97M-V_tunnelling_factor_at_the_highest_saddle": [1.0, 1.0, 1.0, 1.0]}, "run_times": ["search over shapes, conformers and spins, with the learned potential OrbMol-v2 (33 atoms): 310 s on 16 vCPUs (AMD EPYC).", "ωB97X-D3(BJ) relaxations and vibrations, and single points in four functionals, in PySCF (33 atoms): 4,807 s on 16 vCPUs (AMD EPYC).", "search over shapes, conformers and spins, with the learned potential OrbMol-v2, 3 runs (6 to 22 atoms): 12 to 224 s each on 4 vCPUs (AMD EPYC).", "ωB97X-D3(BJ) relaxations and vibrations, and single points in four functionals, in PySCF, 2 runs (6 to 17 atoms): 31 to 633 s each on 4 vCPUs (AMD EPYC).", "ωB97X-D3(BJ) relaxations and vibrations, and single points in four functionals, in PySCF (22 atoms): 7,180 s on 8 vCPUs (AMD EPYC).", "search for a reaction's path, with the learned potential OrbMol-v2, 2 runs (39 atoms): 2,482 to 3,376 s each on 16 vCPUs (AMD EPYC, Intel Xeon).", "ωB97X-D3(BJ) saddle search and vibrations, and single points in four functionals, in PySCF (39 atoms): 9,377 s on 16 vCPUs (AMD EPYC).", "ωB97X-D3(BJ) relaxation of a complex, its vibrations, and single points in four functionals, in PySCF (39 atoms): 12,309 s on 16 vCPUs (AMD EPYC)."]}